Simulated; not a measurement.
{"material": "Fd-3m LiGa(110) on F-43m BP(110)", "family": "metals on semiconductors and insulators", "design": {"substrate": "BP", "film": "LiGa", "fit": 1}, "method": "One abrupt interface between two stoichiometric slabs in vacuum, at 0 K, with the film strained to the substrate. Indices are on the axes of each space group's standard setting. Each crystal was relaxed beforehand in r²SCAN+rVV10 in VASP. The learned potential PET-MAD ranked its faces and endings, and with D3 chose the arrangement, and but for magnetic metals and some other magnets set the film's thinning and inner displacements and each slab's far face, which DFT holds as they are. r²SCAN+rVV10 in our DFT code (PAW, 480 eV, dipole correction) relaxed up to 6 Å on each side of the interface, and the same atoms of each slab alone, for up to three pairs of endings. The values are those of the pair with the highest work of separation less the cost of its two cuts, which is the potential's less what the bare slabs gain in DFT. Band edges are those of the unstrained bulk crystals in HSE06, plus any spin–orbit shift from r²SCAN in VASP, lined up by the atoms' potentials in each slab's middle, and followed to the interface along any field there.", "check_against_measurements": {"summary": "The barriers were compared with published measurements on 249 pairs, whatever face was measured and with a pair's two barriers related by its measured gap, and were 0.45 eV off for electrons and 0.53 for holes (root mean square), with the largest misses on wide gaps. Their differences between two substrates under one metal beat predicting none, though for electrons only narrowly without the gaps of over 5 eV, but those between two metals on one substrate didn't: they were 0.44 eV off against 0.38, though 70% of those measured at 0.2 eV or more had the right sign. The works were compared with those of 62 pairs, mostly from liquid drops on ceramics or glass and then raised by 28% (the median by which the solid metals' calculated surface energies exceed their liquids' measured surface tensions), and were 0.76 J/m² too high on average, most of all on nitrides, SiC and diamond, and their differences were worse than predicting none (1.04 against 0.54 J/m²). The dipole is unchecked. Where two metals' barriers were calculated to differ by 0.65 eV or more, the measured difference was typically a third of that, so a ranking of metals is the calculation's, and may not hold in real contacts. The 25 electron barriers that were calculated at 0.6 eV or less, with 1.5 eV or more for holes, were 0.5 eV too low on average. About a fifth of the library was added after this comparison: most of its magnets, ordered alloys and semimetals, every crystal of over 24 atoms, and those with Pr, Nd or a noble gas. Eleven electron barriers with those metals, seven of them Cr's, were then 0.77 eV off, or 0.43 without Cr on BN, which was 2.2 eV too low. Three more were stopped unfinished.", "properties": {"electron barrier": {"bar": "missed, with an error in a change of substrate of 0.63 eV, against a bar of 0.40 and 1.31 for predicting no change", "least_change_taken_as_resolved": "0.65 eV"}, "hole barrier": {"bar": "missed, with an error in a change of substrate of 0.80 eV, against a bar of 0.40 and 1.71 for predicting no change", "least_change_taken_as_resolved": "0.8 eV"}}, "failed": {"a barrier's change between two metals on one substrate": "an error of 0.44 eV, against a bar of 0.40 and 0.38 for predicting no change", "work of separation": "an error in a change of 1.04 J/m², against a bar of 0.45 and 0.54 for predicting no change"}}, "known_limit": "Against measurements of liquid metals on crystals with a gap, this method's works of separation did worse than predicting no change. They are those of ideal, clean faces, and can be many times the measured ones, above all on diamond, SiC and nitrides. Our DFT code often warns that a k-mesh, which is shifted off Γ, lacks the crystal's symmetry. For 107 bulk crystals with that warning, the HSE06 gaps were within 0.1 eV of VASP's. Its effect on the slabs is untested.", "warnings": ["Nothing tests how far the two crystals would react in time, or whether this interface could be grown. Other faces, endings or oxygen contents can give very different values."], "caution": "Some of these results are doubtful; see the notes after them.", "substrate": {"formula": "BP", "space_group": "F-43m", "lattice_lengths_A": [4.527, 4.527, 4.527], "face": "(110)", "cells_in_the_ending": 1, "outer_planes_before_relaxing": "BP, BP at 1.6 Å", "on_the_relaxed_bare_face": "each element's outermost atom lies at a depth of 0.0 Å for P and 0.5 Å for B", "hse06_gap_eV": 1.95, "r2scan_rvv10_gap_without_spin_orbit_coupling_eV": 1.38, "spin_orbit_coupling_included": false, "bare_ionisation_energy_eV": 6.09, "bare_electron_affinity_eV": 4.14}, "film": {"formula": "LiGa", "space_group": "Fd-3m", "lattice_lengths_A": [6.139, 6.139, 6.139], "face": "(110)", "cells_in_the_ending": 1, "outer_planes_before_relaxing": "Li₂Ga₂, Li₂Ga₂ at 2.2 Å", "on_the_relaxed_bare_face": "each element's outermost atom lies at a depth of 0.0 Å for Li and 0.4 Å for Ga", "note": "The lattice lengths are the unstrained crystal's, and the bare levels the strained film's.", "bare_work_function_eV": 3.96}, "fit": "1 cell of LiGa(110) on 2 of BP(110), with [1-10] along [001], in 29.0 Å² and 80 atoms; the film is strained by +4.3% and +4.3% in the plane and −1.1% along its normal", "values": {"electron_barrier_eV": 1.32, "hole_barrier_eV": 0.63, "work_of_separation_J_per_m2": 1.77, "shortest_distance_across_A": 2.15, "interface_dipole_eV": -1.49}, "standard_errors": {}, "definitions": {"electron_barrier_eV": "The substrate's conduction edge less the Fermi level.", "hole_barrier_eV": "The Fermi level less the substrate's valence edge.", "work_of_separation_J_per_m2": "The energy to part the interface into two relaxed slabs, with the film still strained.", "shortest_distance_across_A": "The shortest distance between an atom of the substrate and one of the film.", "interface_dipole_eV": "How far joining raises the film's levels against the substrate's, from where a common vacuum level puts them."}, "search": ["the learned potential PET-MAD, with D3's dispersion, relaxed 32 placings, and has a work of separation of 1.84 J/m² for this one", "BP ends, before relaxing and in one cell of its face, in BP, BP at 1.6 Å", "LiGa ends, before relaxing and in one cell of its face, in Li₂Ga₂, Li₂Ga₂ at 2.2 Å"], "other_endings": [], "bonding": "shortest distance across 2.15 Å (Ga–B, the film's atom first); contacts within 1.17 times their covalent radii and 0.7 Å of both atoms' shortest: Ga–B 6.9 per nm² at 2.15–2.40 Å, Li–B 10.4 per nm² at 2.23–2.37 Å, Li–P 10.4 per nm² at 2.32–2.68 Å, Ga–P 3.5 per nm² at 2.54 Å", "structure": {"cell_A": [[0.0, 4.527, 0.0], [-6.402, 0.0, 0.0], [0.0, 0.0, 48.0]], "symbols": "B P B P B P B P B P B P B P B P B P B P B P B P B P B P B P B P B P B P B P B P B P B P B P B P B P B P B P B P Li Li Ga Ga Li Li Ga Ga Li Li Ga Ga Li Li Ga Ga Li Li Ga Ga Li Li Ga Ga", "substrate_atoms": 56, "positions_from_the_learned_potential_A": [[-1.6, 2.03, 7.62], [-3.2, 1.09, 7.14], [-3.2, 0.0, 8.86], [-1.6, 3.43, 8.89], [-1.6, 2.26, 10.5], [-3.2, 1.13, 10.48], [-3.2, 0.0, 12.09], [-1.6, 3.4, 12.09], [-1.6, 2.26, 13.69], [-3.2, 1.13, 13.69], [-3.2, 0.0, 15.29], [-1.6, 3.4, 15.29], [-1.6, 2.26, 16.89], [-3.2, 1.13, 16.89], [-3.2, 0.0, 18.49], [-1.6, 3.4, 18.49], [-1.6, 2.26, 20.09], [-3.2, 1.13, 20.09], [-3.2, 0.0, 21.69], [-1.6, 3.4, 21.69], [-1.6, 2.26, 23.29], [-3.2, 1.13, 23.3], [-3.2, 0.0, 24.91], [-1.61, 3.4, 24.88], [-1.59, 2.25, 26.46], [-3.19, 1.13, 26.54], [-3.19, 4.43, 28.09], [-1.54, 3.35, 28.09], [-4.8, 2.03, 7.62], [-6.4, 1.09, 7.14], [-6.4, 0.0, 8.86], [-4.8, 3.43, 8.89], [-4.8, 2.26, 10.5], [-6.4, 1.13, 10.48], [0.0, 0.0, 12.09], [-4.8, 3.4, 12.09], [-4.8, 2.26, 13.69], [0.0, 1.13, 13.69], [0.0, 0.0, 15.29], [-4.8, 3.4, 15.29], [-4.8, 2.26, 16.89], [0.0, 1.13, 16.89], [0.0, 0.0, 18.49], [-4.8, 3.4, 18.49], [-4.8, 2.26, 20.09], [0.0, 1.13, 20.09], [0.0, 0.0, 21.69], [-4.8, 3.4, 21.69], [-4.8, 2.26, 23.28], [-6.4, 1.13, 23.29], [-6.4, 4.52, 24.88], [-4.8, 3.39, 24.88], [-4.82, 2.26, 26.48], [-0.01, 1.14, 26.46], [-0.04, 0.06, 28.04], [-4.83, 3.43, 28.06], [-0.93, 4.32, 40.86], [-2.91, 2.06, 40.85], [-5.81, 2.06, 40.63], [-4.43, 4.33, 40.64], [-4.29, 2.06, 38.44], [-5.95, 4.32, 38.45], [-2.7, 4.32, 38.59], [-1.14, 2.06, 38.59], [-1.15, 4.32, 36.35], [-2.69, 2.06, 36.35], [-5.95, 2.06, 36.36], [-4.29, 4.32, 36.37], [-4.28, 2.06, 34.16], [-5.9, 4.34, 34.25], [-2.75, 4.33, 34.24], [-1.13, 2.08, 34.16], [-1.13, 4.52, 32.19], [-2.75, 2.33, 31.83], [-5.86, 2.12, 32.01], [-4.34, 4.43, 32.14], [-4.75, 1.34, 29.05], [-6.02, 3.82, 30.09], [-2.82, 0.15, 30.18], [-0.86, 1.59, 29.76]], "relaxed_positions_A": [[-1.6, 2.03, 7.62], [-3.2, 1.09, 7.14], [-3.2, 0.0, 8.86], [-1.6, 3.43, 8.89], [-1.6, 2.26, 10.5], [-3.2, 1.13, 10.48], [-3.2, 0.0, 12.09], [-1.6, 3.4, 12.09], [-1.6, 2.26, 13.69], [-3.2, 1.13, 13.69], [-3.2, 0.0, 15.29], [-1.6, 3.4, 15.29], [-1.6, 2.26, 16.89], [-3.2, 1.13, 16.89], [-3.2, 0.0, 18.49], [-1.6, 3.4, 18.49], [-1.6, 2.26, 20.09], [-3.2, 1.13, 20.09], [-3.2, 0.0, 21.69], [-1.6, 3.4, 21.69], [-1.6, 2.26, 23.29], [-3.2, 1.13, 23.3], [-3.2, 0.0, 24.91], [-1.6, 3.4, 24.89], [-1.59, 2.25, 26.47], [-3.18, 1.12, 26.55], [-3.18, 4.43, 28.12], [-1.53, 3.35, 28.1], [-4.8, 2.03, 7.62], [-6.4, 1.09, 7.14], [-6.4, 0.0, 8.86], [-4.8, 3.43, 8.89], [-4.8, 2.26, 10.5], [-6.4, 1.13, 10.48], [0.0, 0.0, 12.09], [-4.8, 3.4, 12.09], [-4.8, 2.26, 13.69], [0.0, 1.13, 13.69], [0.0, 0.0, 15.29], [-4.8, 3.4, 15.29], [-4.8, 2.26, 16.89], [0.0, 1.13, 16.89], [0.0, 0.0, 18.49], [-4.8, 3.4, 18.49], [-4.8, 2.26, 20.09], [0.0, 1.13, 20.09], [0.0, 0.0, 21.69], [-4.8, 3.4, 21.69], [-4.8, 2.26, 23.29], [-6.4, 1.13, 23.29], [-6.4, 4.51, 24.89], [-4.79, 3.38, 24.89], [-4.81, 2.25, 26.48], [-0.01, 1.13, 26.47], [-0.03, 0.06, 28.07], [-4.82, 3.42, 28.07], [-0.96, 4.39, 40.93], [-2.93, 2.13, 40.93], [-5.83, 2.13, 40.71], [-4.46, 4.4, 40.71], [-4.31, 2.13, 38.51], [-5.98, 4.39, 38.52], [-2.72, 4.39, 38.66], [-1.17, 2.13, 38.66], [-1.17, 4.39, 36.43], [-2.71, 2.13, 36.43], [-5.97, 2.13, 36.44], [-4.32, 4.39, 36.44], [-4.32, 2.11, 34.2], [-5.93, 4.38, 34.3], [-2.76, 4.38, 34.3], [-1.16, 2.12, 34.22], [-1.13, 4.54, 32.19], [-2.75, 2.3, 31.88], [-5.9, 2.13, 32.05], [-4.38, 4.45, 32.18], [-4.75, 1.36, 29.11], [-5.95, 3.79, 30.1], [-2.85, 0.17, 30.22], [-0.85, 1.55, 29.76]], "largest_force_eV_per_A": 0.013}, "notes_on_the_results": {"warnings": ["The joined cell has rearranged, moving an atom of Li in LiGa by 1.2 Å, and another search could end elsewhere."]}, "run_times": ["structure search with the learned potential PET-MAD and D3 (80 atoms): 297 s on 16 vCPUs (AMD EPYC).", "r²SCAN+rVV10 potentials and edges of a bulk crystal in our DFT code (2 atoms): 6 s on 16 vCPUs (Intel Xeon).", "HSE06 band edges of a bulk crystal in our DFT code (2 atoms): 7 s on 16 vCPUs (Intel Xeon).", "r²SCAN+rVV10 relaxation of a slab in our DFT code, 3 runs (24 to 80 atoms): 49 to 132 s each on 16 vCPUs (Intel Xeon).", "r²SCAN+rVV10 single point of a slab in our DFT code, 3 runs (24 to 80 atoms): 23 to 107 s each on 16 vCPUs (AMD EPYC, Intel Xeon)."]}